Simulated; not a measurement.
{"formula": "SnB12H12", "space_group": "C2/c", "property": "orbital make-up of the electronic states", "method": {"name": "r²SCAN, with Löwdin's projections of the states", "program": "our DFT code", "known_error": "In our tests on 61 crystals, our DFT code and VASP agreed within 0.05 eV on a centre and 1 point on a share nine times in ten, but another choice of orbitals often changes a share by 10 to 60% of itself, and typically moves a centre by 0.1 eV, or by 0.3 for an early metal's d and 0.7 for a metal's p."}, "notes": ["Our DFT code projects the states on free atoms' orbitals, made orthogonal by Löwdin's method, and our own script averages over energy, so counts and shares are approximate.", "A shell's centre is the mean energy of the middle 80% of its filled states, over all its element's atoms, and its marks are the means around their 10% and 90% points. Its count includes its share of the bonds, so a formally empty shell has one too.", "Energies are from the valence-band top, and states are counted down to −12 eV, or −17 for Sn 5s, Sn 5p and B 2p. A shell may have gaps between its marks, so its centre is a mean and needn't be a level. Weight in a distant band can pull a mark far out, and the centre too.", "The shares of the highest filled and the lowest empty state are means over any states that are degenerate with them. Those within 0.3 eV can differ, since a flatter band nearby can outweigh that state.", "The rest of the states lies in shells that aren't named, such as most elements' outer s, or in no orbital, as between the atoms.", "These states are calculated without spin–orbit coupling, which would split Sn 5p.", "The remaining notes are on the crystal's structure and ground state.", "The gap in r²SCAN is typically 20 to 30% too narrow, by our tests."], "structure": {"cell": {"a": 7.11, "b": 12.98, "c": 10.674, "beta": 90.51}, "sites": [["Sn", "4e", 0, 0.1791, 0.25], ["B", "8f", 0.0361, 0.1671, 0.9068], ["B", "8f", 0.0806, 0.0564, 0.8136], ["B", "8f", 0.0806, 0.2786, 0.8141], ["B", "8f", 0.1517, 0.2349, 0.6637], ["B", "8f", 0.1544, 0.0982, 0.6622], ["B", "8f", 0.2237, 0.1672, 0.7994], ["H", "8f", 0.0646, 0.1669, 0.0178], ["H", "8f", 0.1151, 0.3344, 0.1622], ["H", "8f", 0.1391, 0.3572, 0.8581], ["H", "8f", 0.1428, 0.0203, 0.3612], ["H", "8f", 0.2363, 0.4491, 0.3986], ["H", "8f", 0.2418, 0.2157, 0.3997]], "relaxed_in": "r²SCAN", "starting_structure": "a guess, made by putting other elements into another crystal's structure, and relaxing or resizing it with learned potentials"}, "values": {"filled_shells": {"Sn 5s": {"electrons_per_atom": 1.9, "centre_eV": -3.58, "lower_mark_eV": -7.4, "upper_mark_eV": -0.2}, "Sn 5p": {"electrons_per_atom": 0.9, "centre_eV": -3.73, "lower_mark_eV": -7.2, "upper_mark_eV": -1.1}, "B 2p": {"electrons_per_atom": 2.4, "centre_eV": -2.98, "lower_mark_eV": -8.7, "upper_mark_eV": -0.7}, "H 1s": {"electrons_per_atom": 0.9, "centre_eV": -3.08, "lower_mark_eV": -6.6, "upper_mark_eV": -0.8}}, "shares_within_0.3_eV_of_the_valence_band_top_percent": {"B 2p": 63, "Sn 5s": 22, "H 1s": 11, "Sn 5p": 1, "the rest": 3}, "shares_within_0.3_eV_of_the_conduction_band_bottom_percent": {"Sn 5p": 72, "B 2p": 19, "H 1s": 2, "the rest": 7}, "shares_of_the_highest_filled_state_percent": {"B 2p": 59, "Sn 5s": 27, "H 1s": 10, "Sn 5p": 1, "the rest": 3}, "shares_of_the_lowest_empty_state_percent": {"Sn 5p": 74, "B 2p": 21, "H 1s": 1, "the rest": 3}}, "ground_state": {"method": "r²SCAN", "program": "our DFT code", "energy_above_hull_meV_per_atom": 0, "magnetic_order": "none"}, "run_times": {"this_property": ["Our DFT code, r²SCAN single point with density of states (50 atoms, 48 k-points, 486-point k-mesh for the density of states): 55 s on 16 vCPUs (AMD EPYC)."]}}